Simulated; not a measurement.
{"formula": "BaRhAl4Si2", "space_group": "P4/mmm", "property": "orbital make-up of the electronic states", "method": {"name": "r²SCAN, with Löwdin's projections of the states", "program": "our DFT code", "known_error": "In our tests on 61 crystals, our DFT code and VASP agreed within 0.05 eV on a centre and 1 point on a share nine times in ten, but another choice of orbitals often changes a share by 10 to 60% of itself, and typically moves a centre by 0.1 eV, or by 0.3 for an early metal's d and 0.7 for a metal's p."}, "notes": ["Our DFT code projects the states on free atoms' orbitals, made orthogonal by Löwdin's method, and our own script averages over energy, so counts and shares are approximate.", "A shell's centre is the mean energy of the middle 80% of its filled states, over all its element's atoms, and its marks are the means around their 10% and 90% points. Its count includes its share of the bonds, so a formally empty shell has one too.", "Energies are from the Fermi level, and states are counted down to −12 eV, or −17 for Ba 5p, Al 3p and Si 3p. A shell may have gaps between its marks, so its centre is a mean and needn't be a level. Weight in a distant band can pull a mark far out, and the centre too.", "Densities of states are of both spins, and are converged to about 5%, except beside narrow peaks and in dips. Those at the Fermi level are averaged over about 0.1 eV, so beside a steep edge they take in its tail.", "The rest of the states lies in shells that aren't named, such as most elements' outer s, or in no orbital, as between the atoms. Most metals' empty p shells aren't projected on, so their neighbours' counts and shares take in part of that weight.", "The empty d shell of Ba is projected on for the shares, and not for the counts.", "The d shell of Ba is wide enough to take in part of the neighbours' states, so its weight at the Fermi level can be too high.", "These states are calculated without spin–orbit coupling, which would split Ba 5p."], "structure": {"cell": {"a": 4.29, "c": 8.29}, "sites": [["Ba", "1a", 0, 0, 0], ["Rh", "1b", 0, 0, 0.5], ["Al", "4i", 0, 0.5, 0.3366], ["Si", "2h", 0.5, 0.5, 0.1487]], "relaxed_in": "r²SCAN", "starting_structure": "a guess, made by putting other elements into another crystal's structure, and relaxing or resizing it with learned potentials"}, "values": {"filled_shells": {"Ba 5p": {"electrons_per_atom": 5.9, "centre_eV": -13.42, "lower_mark_eV": -13.8, "upper_mark_eV": -10.6}, "Rh 4d": {"electrons_per_atom": 8.6, "centre_eV": -3.18, "lower_mark_eV": -4.9, "upper_mark_eV": -1.8}, "Al 3p": {"electrons_per_atom": 2.1, "centre_eV": -3.87, "lower_mark_eV": -8.8, "upper_mark_eV": -0.9}, "Si 3p": {"electrons_per_atom": 3.2, "centre_eV": -3.37, "lower_mark_eV": -7.7, "upper_mark_eV": -1.1}}, "states_at_the_fermi_level_per_eV_per_atom": 0.24, "mean_states_per_eV_per_atom_in_ranges_from_the_fermi_level": {"−1.5 to 0 eV": 0.31, "−0.3 to 0 eV": 0.24, "0 to 0.3 eV": 0.26, "0 to 1.5 eV": 0.32}, "shares_at_the_fermi_level_percent": {"Al 3p": 48, "Si 3p": 19, "Ba 5d": 10, "Rh 4d": 7, "the rest": 16}, "states_at_the_fermi_level_per_eV_per_atom_of_its_element": {"Ba 5d": 0.18, "Rh 4d": 0.13, "Al 3p": 0.23, "Si 3p": 0.19}}, "ground_state": {"method": "r²SCAN", "program": "our DFT code", "energy_above_hull_meV_per_atom": 2, "magnetic_order": "none"}, "notes_on_the_results": {"notes": ["Within 1.5 eV of the Fermi level the density of states, per eV and atom and averaged over about 0.1 eV, is highest (0.48) at +1.05 eV. Within 1.5 eV of the Fermi level it is lowest (0.19) at +0.60 eV."]}, "run_times": {"this_property": ["Our DFT code, r²SCAN single point with density of states, 2 runs (8 atoms, 320 k-points, 1,800-point k-mesh for the density of states): 23 to 29 s each on 4 vCPUs (AMD EPYC).", "Of these, the runs added for the analysis of the shells (methods run: r²SCAN) used 1.9 vCPU-minutes.", "Of these, the runs added for the analysis of the Fermi level (methods run: r²SCAN) used 92 vCPU-seconds.", "A calculation may also rest on runs that weren't added for it."]}}